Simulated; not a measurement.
{"film": "amorphous In–Zn oxide (In:Zn = 1:2)", "defect": "one H in an oxygen vacancy", "series": "Single H atoms in oxygen vacancies in amorphous In–Zn oxide (In:Zn = 1:2), from site to site", "method": "Plane-wave PAW DFT in our DFT code, at the one k-point (¼, ¼, ¼) and at the film's own fixed lattice. r²SCAN found the structures, with the middle of a smooth cutoff at 330 eV in the searches and then at 540 eV. HSE06, DD-PBE0 and HISS are single points at those structures, at 510 eV. DD-PBE0 has 1/ε∞ = 0.249 of exact exchange, by the film's calculated ε∞, and HISS is a double range-separated hybrid. An even number of electrons was relaxed without spin, and then tested for a lower magnetic state in r²SCAN, but in the hybrids only at saddles with a narrow gap. \"HSE06, relaxed\" is no single point, but has each structure converged again in HSE06. At each charge DFT relaxed starting structures about the site, and for a full shell that stayed there a learned potential proposed more. The lowest form at the site was taken, which needn't be the lowest in the cell. Where hops were searched, it then settled, step by step, into any lower minimum that it reaches with its electrons kept, either over less than 0.2 eV or, if that minimum is no hop away, by a way no higher than its lowest hop. Values are for the settled form unless they say otherwise. Only forms with the H on metal were searched, and a hydroxyl beside trapped electrons may lie lower. Further electrons count as the defect's if a metal within 4.2 Å of the H has a good share of them, so their trap may be a new bond beside it. Some starts at −1 moved metals or an O by 1 to 3 Å to make room for one, and how fast such a form arises is unknown. The learned potential followed up only the first round of those starts, and only where that gave a new or lower form. A hop moves an O or H by over 1.5 Å to another site, or changes what an H is bonded to. It keeps any trapped electrons at every minimum and saddle on its way, and in r²SCAN has a barrier back of at least 0.15 eV. Its barrier is r²SCAN's highest saddle over the start, with no zero-point energy or correction for images. Where it has several, those within 0.1 eV of that one were tested too, and some lower ones, as where its prefactor is large. Its rate adds the waiting time over any of them that lengthens the wait by a quarter or more in some method. An untested one may still be the slowest. A rate is along that one way, and counts no time in any minimum but the start. A hop's end may fall further. A single hop may be undone, so these aren't the activation energies of diffusion. Climbing-image nudged elastic bands (NEBs) ran towards the likeliest neighbouring minima. A saddle was sought at each hump, and any that converged was relaxed down both sides, until saddles, or NEBs with no hump, joined the two ends, or a few rounds had run. The lowest hops found are given, with each sort of end in turn. Rates are from harmonic transition-state theory with quantum modes and no thermal expansion, times Skodje and Truhlar's tunnelling factor for a parabolic barrier. A prefactor is one saddle's rate divided by exp(−barrier/kT), so it includes the zero-point energy, which the barrier leaves out. Every method's rate has r²SCAN's prefactor, in which any other mode within 15 cm⁻¹ of zero counts as 15. The modes are the whole cell's, at the lower cutoff. Structures and charges are r²SCAN's. In, Ga and Zn count as bonded to O within 2.65, 2.35 and 2.5 Å, and to H within 2.45, 2.2 and 2.25. A bond to O is broken or made if it passes that by 0.15 Å on both sides. Coordinates are in Å from the O, the vacant site, the H or the middle of two H.", "film's_making": "The film is modelled by 7 cubic, periodic and stoichiometric cells of 156 atoms, with no surface and no hydrogen of their own. A learned potential cooled each from a melt, at 10 K/ps from 1,900 to 700 K, at no pressure. 1 more of this film's cells was dropped for beginning to crystallise. r²SCAN relaxed the cells to zero pressure, though a cube keeps a shear stress of about 1 GPa, and aged them: it put a vacancy (neutral, and +2) or a proton at each O, or a hydride beside each metal atom, relaxed, undid that and relaxed again, and kept any form that was over 0.04 eV lower with no O–O or metal–metal bond. A wider search can still find lower ones. A sputtered or ALD film isn't made so, and its structure may differ.", "known_errors": "At 34 sites r²SCAN's search was repeated with twice the effort and another seed. Of their 50 lowest barriers, 37 stayed within 0.05 eV. The rest moved by a median of 24%, and three several-fold, mostly as the defect began in another form. At the full cutoff and with opposite finite differences, 12 hops' r²SCAN prefactors moved by 0.08 of a decade (root mean square; 20%), but the harmonic approximation itself wasn't tested. Converged again in cells eight times as large, in r²SCAN at the lower cutoff, 61 barriers moved by 0.10 eV (root mean square; 12% of their mean), and most where the defect rearranges the film widely. Nine more had saddles whose filled level lay over r²SCAN's conduction edge or within 0.3 eV of it, and at least four of those ionised. Even with their electrons kept at the defect, the nine fell by 25% on average (17% in HSE06 at those structures), and two by over 75%. At the same structures, 31 r²SCAN barriers differed in VASP by 0.05 eV (root mean square; 6%). Against the RPA at the same structures, 36 barriers of defects with H were on average 12% lower in r²SCAN, and 7 to 8% in HSE06 and DD-PBE0, while HISS's scattered by 12%. For 24 of bare vacancies, the root mean square difference was 5% in HSE06 and DD-PBE0, 10% in r²SCAN and 14% in HISS.", "lab_check": "We found no measured barrier or rate that is known to be this defect's, so these values are unchecked. Models of films' anneals and transistors' drift that were built on like calculations have missed their tests against measurements.", "cell": {"atoms": "In24 Zn48 O84", "side_Å": 12.44, "film's_density_g/cm³": 6.17}, "site": "cell 7, site 140 (InZn3), an O that was chosen at random, apart from its cell's others, but its defect then led to a lower form of the cell, in which it needn't be a typical one", "charges": [{"charge": "+1", "start": {"vacant_O_site_in_the_perfect_film": {"its_metals_(and_how_many_O_each_has)": "Zn at 1.95 Å (3 O), Zn at 1.96 Å (4 O), Zn at 2.05 Å (4 O), In at 2.24 Å (6 O)", "Bader_charge_e": -1.28, "electron's_potential_energy_over_the_mean_at_O_eV": -0.25}, "hydrogen_is": "H on metal", "hydrogen": [{"nearest_O_Å": 2.607, "its_metals": "Zn at 1.67 Å (3 O), Zn at 1.70 Å (3 O)", "Bader_charge_e": -0.46}]}, "search": "36 relaxations at neighbouring places, 18 NEBs and 24 saddles", "hops": [{"hop": "from H on metal to a hydroxyl", "saddles_on_the_way": 2, "H_moves_Å": [2.67], "film's_change": {"furthest_move": "O by 0.74 Å", "move_over_0.5_Å": "1 O and 1 Zn", "bonds_broken": "3 Zn–O", "bonds_made": "1 In–O"}, "saddle": {"its_unstable_mode_moves_most": "H", "hydrogen": [{"nearest_O_Å": 1.521, "its_metals": "Zn at 1.68 Å (3 O), Zn at 1.72 Å (2 O)", "Bader_charge_e": -0.08}], "atoms_within_3.5_Å_of_the_moving_H_xyz": "H 0.00 0.00 0.00; O -0.08 -0.36 -1.48; Zn 1.62 0.43 -0.16; Zn -0.25 0.19 1.69; Zn -1.76 -1.47 -1.46; Zn -0.50 1.15 -2.53; O 2.59 -1.14 -0.59; O -1.32 -1.23 2.32; In 1.05 -2.38 -1.44; O -0.81 -2.86 -0.51; O -0.30 1.92 2.53; O -3.13 -0.62 -0.49; Zn -2.94 1.37 -0.34; O 2.61 2.00 -0.72; O -1.97 2.24 -1.71; Zn -1.10 -2.99 1.37", "imaginary_wavenumber_cm⁻¹": 796}, "end": {"hydrogen_is": "a hydroxyl", "hydrogen": [{"nearest_O_Å": 0.971, "next_O_Å": 2.84, "between_those_O_Å": 3.07, "nearest_O's_metals": "Zn at 1.92 Å (4 O), Zn at 2.09 Å (4 O), In at 2.49 Å (6 O)", "Bader_charge_e": 0.52}], "trapped_electrons": {"of_the_highest_filled_level": "Zn with 2 O has 18% (and gains 0.63 e), Zn with 2 O has 15% (and gains 0.47 e)", "closest_of_those_metals": "Zn–Zn at 2.48 Å, against 3.05 in the perfect film"}}, "end_over_the_start_eV": {"r²SCAN": 0.13, "HSE06": 0.08, "DD-PBE0": 0.08, "HISS": 0.12, "HSE06, relaxed": 0.07}, "barrier_eV": {"r²SCAN": 1.19, "HSE06": 1.25, "DD-PBE0": 1.26, "HISS": 1.29, "HSE06, relaxed": 1.25}, "barrier's_range_across_methods": {"eV": 0.1, "percent_of_their_mean": 8}, "zero-point_change_eV": -0.01, "rates": {"100 °C": {"prefactor_THz": 11.0, "log10_of_the_rate_per_second": {"r²SCAN": -3.0, "HSE06": -3.9, "DD-PBE0": -3.9, "HISS": -4.4, "HSE06, relaxed": -3.9}, "range_in_decades": 1.4, "H's_rate_over_D's": 2.1}, "250 °C": {"prefactor_THz": 8.8, "log10_of_the_rate_per_second": {"r²SCAN": 1.5, "HSE06": 0.9, "DD-PBE0": 0.9, "HISS": 0.5, "HSE06, relaxed": 0.9}, "range_in_decades": 1.0, "H's_rate_over_D's": 1.7}, "400 °C": {"prefactor_THz": 7.9, "log10_of_the_rate_per_second": {"r²SCAN": 4.0, "HSE06": 3.5, "DD-PBE0": 3.5, "HISS": 3.2, "HSE06, relaxed": 3.5}, "range_in_decades": 0.8, "H's_rate_over_D's": 1.5}}}, {"hop": "H moves among the metals", "saddles_on_the_way": 1, "H_moves_Å": [1.75], "film's_change": {"furthest_move": "O by 1.71 Å", "move_over_0.5_Å": "5 O, 2 Zn and 1 In", "bonds_broken": "1 In–O and 7 Zn–O", "bonds_made": "2 In–O and 8 Zn–O"}, "saddle": {"its_unstable_mode_moves_most": "O", "hydrogen": [{"nearest_O_Å": 2.519, "its_metals": "Zn at 1.62 Å (3 O), Zn at 2.20 Å (4 O)", "Bader_charge_e": -0.43}], "moving_O's_metals": "Zn at 1.85 Å (3 O), In at 2.12 Å (5 O), Zn at 2.18 Å (4 O)", "atoms_within_3.5_Å_of_the_moving_O_xyz": "O 0.00 0.00 0.00; Zn -0.15 -1.56 0.98; In 1.56 1.34 0.52; Zn 1.10 -0.86 -1.68; Zn -2.24 1.25 0.31; H 2.52 -1.07 -0.02; O 0.68 2.71 -0.75; O 2.27 0.24 2.34; O 2.29 0.69 -2.27; O -1.57 -2.80 0.85; O -3.34 -0.29 0.05; O -0.30 -1.63 -2.92; Zn -1.31 0.71 3.08", "imaginary_wavenumber_cm⁻¹": 103}, "end": {"hydrogen_is": "H on metal", "hydrogen": [{"nearest_O_Å": 2.625, "its_metals": "Zn at 1.62 Å (3 O), Zn at 1.71 Å (3 O)", "Bader_charge_e": -0.44}]}, "end_over_the_start_eV": {"r²SCAN": 0.33, "HSE06": 0.31, "DD-PBE0": 0.31, "HISS": 0.34, "HSE06, relaxed": 0.31}, "barrier_eV": {"r²SCAN": 1.32, "HSE06": 1.31, "DD-PBE0": 1.31, "HISS": 1.43, "HSE06, relaxed": 1.3}, "barrier's_range_across_methods": {"eV": 0.12, "percent_of_their_mean": 9}, "zero-point_change_eV": -0.06, "rates": {"100 °C": {"prefactor_THz": 240.0, "log10_of_the_rate_per_second": {"r²SCAN": -3.5, "HSE06": -3.3, "DD-PBE0": -3.4, "HISS": -4.9, "HSE06, relaxed": -3.2}, "range_in_decades": 1.7, "H's_rate_over_D's": 1.2}, "250 °C": {"prefactor_THz": 200.0, "log10_of_the_rate_per_second": {"r²SCAN": 1.5, "HSE06": 1.7, "DD-PBE0": 1.6, "HISS": 0.6, "HSE06, relaxed": 1.7}, "range_in_decades": 1.2, "H's_rate_over_D's": 1.1}, "400 °C": {"prefactor_THz": 180.0, "log10_of_the_rate_per_second": {"r²SCAN": 4.3, "HSE06": 4.5, "DD-PBE0": 4.4, "HISS": 3.6, "HSE06, relaxed": 4.5}, "range_in_decades": 0.9, "H's_rate_over_D's": 1.1}}}, {"hop": "from H on metal to a hydroxyl", "saddles_on_the_way": 2, "H_moves_Å": [2.79], "film's_change": {"furthest_move": "O by 0.73 Å", "move_over_0.5_Å": "1 O and 2 Zn", "bonds_broken": "2 Zn–O", "bonds_made": "1 In–O and 1 Zn–O"}, "saddle": {"its_unstable_mode_moves_most": "H", "hydrogen": [{"nearest_O_Å": 1.432, "next_O_Å": 2.84, "between_those_O_Å": 2.85, "nearest_O's_metals": "Zn at 2.08 Å (3 O), Zn at 2.08 Å (4 O), In at 2.16 Å (6 O)", "its_metals": "Zn at 1.75 Å (3 O), Zn at 2.00 Å (2 O)", "Bader_charge_e": 0.01}], "atoms_within_3.5_Å_of_the_moving_H_xyz": "H 0.00 0.00 0.00; O 0.73 -0.42 -1.16; Zn -0.41 1.32 -1.08; Zn -1.56 0.63 1.09; In -0.74 -1.67 -2.15; O -1.80 0.48 -2.15; In 0.66 -2.06 2.15; O 2.51 -1.46 1.28; O 0.79 2.77 -1.50; Zn 3.25 -0.25 -0.08; Zn 1.92 -0.02 -2.82; O -3.00 -0.52 1.55; O -1.14 -2.88 1.45; O -0.55 -0.72 3.34", "imaginary_wavenumber_cm⁻¹": 1422}, "end": {"hydrogen_is": "a hydroxyl", "hydrogen": [{"nearest_O_Å": 0.972, "next_O_Å": 2.17, "between_those_O_Å": 3.1, "nearest_O's_metals": "Zn at 2.06 Å (3 O), Zn at 2.08 Å (4 O), In at 2.21 Å (6 O)", "Bader_charge_e": 0.58}], "trapped_electrons": {"of_the_highest_filled_level": "Zn with 3 O has 19% (and gains 0.51 e), Zn with 2 O has 18% (and gains 0.48 e)", "closest_of_those_metals": "Zn–Zn at 2.42 Å, against 3.05 in the perfect film"}}, "end_over_the_start_eV": {"r²SCAN": -0.18, "HSE06": -0.23, "DD-PBE0": -0.23, "HISS": -0.17, "HSE06, relaxed": -0.24}, "barrier_eV": {"r²SCAN": 1.34, "HSE06": 1.4, "DD-PBE0": 1.41, "HISS": 1.55, "HSE06, relaxed": 1.4}, "barrier's_range_across_methods": {"eV": 0.21, "percent_of_their_mean": 15}, "zero-point_change_eV": -0.05, "rates": {"100 °C": {"prefactor_THz": 1400.0, "log10_of_the_rate_per_second": {"r²SCAN": -2.9, "HSE06": -3.8, "DD-PBE0": -3.8, "HISS": -5.8, "HSE06, relaxed": -3.7}, "range_in_decades": 2.8, "H's_rate_over_D's": 6.0}, "250 °C": {"prefactor_THz": 350.0, "log10_of_the_rate_per_second": {"r²SCAN": 1.6, "HSE06": 1.0, "DD-PBE0": 1.0, "HISS": -0.4, "HSE06, relaxed": 1.1}, "range_in_decades": 2.0, "H's_rate_over_D's": 2.4}, "400 °C": {"prefactor_THz": 230.0, "log10_of_the_rate_per_second": {"r²SCAN": 4.3, "HSE06": 3.9, "DD-PBE0": 3.8, "HISS": 2.7, "HSE06, relaxed": 3.9}, "range_in_decades": 1.6, "H's_rate_over_D's": 1.9}}}]}], "note_on_the_runs": "A run of rough relaxations has up to four, with the time of all and the steps of the longest.", "run_times": ["rough r²SCAN relaxations of a search, in our DFT code, 32 runs (156 atoms): 182 to 505 s each on 8 vCPUs (AMD EPYC).", "rough r²SCAN bands, with their saddles and descents, in our DFT code, 55 runs (156 atoms): 80 to 1,917 s each on 8 vCPUs (AMD EPYC, Intel Xeon).", "rough r²SCAN relaxations of a search, in our DFT code, 9 runs (156 atoms): 373 to 1,452 s each on 4 vCPUs (AMD EPYC, Intel Xeon).", "r²SCAN saddle search and single point, in our DFT code, 3 runs (156 atoms): 172 to 208 s each on 8 vCPUs (AMD EPYC).", "single points in HSE06, DD-PBE0, HISS, with the search for lower states, in our DFT code, 5 runs (156 atoms): 549 to 1,926 s each on 16 vCPUs (AMD EPYC, Intel Xeon).", "HSE06 saddle search and single point, in our DFT code, 3 runs (156 atoms): 607 to 1,811 s each on 16 vCPUs (AMD EPYC, Intel Xeon).", "r²SCAN relaxation and single point, in our DFT code, 3 runs (156 atoms): 132 to 251 s each on 8 vCPUs (AMD EPYC, Intel Xeon).", "HSE06 relaxation and single point, in our DFT code, 2 runs (156 atoms): 384 to 1,292 s each on 16 vCPUs (AMD EPYC, Intel Xeon).", "the whole cell's rough r²SCAN force constants, by finite differences, in our DFT code, 4 runs (156 atoms): 153 to 170 s each on one H100.", "single points in HSE06, DD-PBE0, HISS, with the search for lower states, in our DFT code (156 atoms): 42 s on one H100.", "HSE06 relaxation and single point, in our DFT code (156 atoms): 22 s on one H100."]}